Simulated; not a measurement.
{"film": "amorphous In–Zn oxide (In:Zn = 1:3)", "defect": "an oxygen vacancy", "series": "Oxygen vacancies in amorphous In–Zn oxide (In:Zn = 1:3), from site to site", "method": "Plane-wave PAW DFT in our DFT code, at the one k-point (¼, ¼, ¼) and at the film's own fixed lattice. r²SCAN found the structures, with the middle of a smooth cutoff at 330 eV in the searches and then at 540 eV. HSE06, DD-PBE0 and HISS are single points at those structures, at 510 eV. DD-PBE0 has 1/ε∞ = 0.252 of exact exchange, by the film's calculated ε∞, and HISS is a double range-separated hybrid. An even number of electrons was relaxed without spin, and then tested for a lower magnetic state in r²SCAN, but in the hybrids only at saddles with a narrow gap. \"HSE06, relaxed\" is no single point, but has each structure converged again in HSE06. At each charge DFT relaxed starting structures about the site, and for a full shell that stayed there a learned potential proposed more. The lowest form at the site was taken, which needn't be the lowest in the cell. Where hops were searched, it then settled, step by step, into any lower minimum that it reaches with its electrons kept, either over less than 0.2 eV or, if that minimum is no hop away, by a way no higher than its lowest hop. Values are for the settled form unless they say otherwise. A vacancy lies at that O site of the perfect film which is left over when all O are matched to those by the least movement, so it can move while trapped electrons stay on some of the same metals. An ionised one often settles at another site, and its main level then includes that move. Annealing, which wasn't done, would let an ionised one find lower sites and the glass close up further about it, and so raise its levels. A hop moves an O or H by over 1.5 Å to another site, or changes what an H is bonded to. It keeps any trapped electrons at every minimum and saddle on its way, and in r²SCAN has a barrier back of at least 0.15 eV. Its barrier is r²SCAN's highest saddle over the start, with no zero-point energy or correction for images. Where it has several, those within 0.1 eV of that one were tested too, and some lower ones, as where its prefactor is large. Its rate adds the waiting time over any of them that lengthens the wait by a quarter or more in some method. An untested one may still be the slowest. A rate is along that one way, and counts no time in any minimum but the start. A hop's end may fall further. A single hop may be undone, so these aren't the activation energies of diffusion. Climbing-image nudged elastic bands (NEBs) ran towards the likeliest neighbouring minima. A saddle was sought at each hump, and any that converged was relaxed down both sides, until saddles, or NEBs with no hump, joined the two ends, or a few rounds had run. The lowest hops found are given, with each sort of end in turn. Rates are from harmonic transition-state theory with quantum modes and no thermal expansion, times Skodje and Truhlar's tunnelling factor for a parabolic barrier. A prefactor is one saddle's rate divided by exp(−barrier/kT), so it includes the zero-point energy, which the barrier leaves out. Every method's rate has r²SCAN's prefactor, in which any other mode within 15 cm⁻¹ of zero counts as 15. The modes are the whole cell's, at the lower cutoff. Structures and charges are r²SCAN's. In, Ga and Zn count as bonded to O within 2.65, 2.35 and 2.5 Å, and to H within 2.45, 2.2 and 2.25. A bond to O is broken or made if it passes that by 0.15 Å on both sides. Coordinates are in Å from the O, the vacant site, the H or the middle of two H.", "film's_making": "The film is modelled by 7 cubic, periodic and stoichiometric cells of 153 atoms, with no surface and no hydrogen of their own. A learned potential cooled each from a melt, at 30 K/ps from 1,900 to 700 K, at no pressure. Most compositions were cooled more slowly, but those like this one then tend to crystallise. 3 more of this film's cells were dropped for beginning to crystallise. r²SCAN relaxed the cells to zero pressure, though a cube keeps a shear stress of about 1 GPa, and aged them: it put a vacancy (neutral, and +2) or a proton at each O, or a hydride beside each metal atom, relaxed, undid that and relaxed again, and kept any form that was over 0.04 eV lower with no O–O or metal–metal bond. A wider search can still find lower ones. A sputtered or ALD film isn't made so, and its structure may differ.", "known_errors": "At 34 sites r²SCAN's search was repeated with twice the effort and another seed. Of their 50 lowest barriers, 37 stayed within 0.05 eV. The rest moved by a median of 24%, and three several-fold, mostly as the defect began in another form. At the full cutoff and with opposite finite differences, 12 hops' r²SCAN prefactors moved by 0.08 of a decade (root mean square; 20%), but the harmonic approximation itself wasn't tested. Converged again in cells eight times as large, in r²SCAN at the lower cutoff, 61 barriers moved by 0.10 eV (root mean square; 12% of their mean), and most where the defect rearranges the film widely. Nine more had saddles whose filled level lay over r²SCAN's conduction edge or within 0.3 eV of it, and at least four of those ionised. Even with their electrons kept at the defect, the nine fell by 25% on average (17% in HSE06 at those structures), and two by over 75%. At the same structures, 31 r²SCAN barriers differed in VASP by 0.05 eV (root mean square; 6%). Against the RPA at the same structures, 36 barriers of defects with H were on average 12% lower in r²SCAN, and 7 to 8% in HSE06 and DD-PBE0, while HISS's scattered by 12%. For 24 of bare vacancies, the root mean square difference was 5% in HSE06 and DD-PBE0, 10% in r²SCAN and 14% in HISS. ", "lab_check": "We found no measured barrier or rate that is known to be this defect's, so these values are unchecked. Models of films' anneals and transistors' drift that were built on like calculations have missed their tests against measurements.", "cell": {"atoms": "In18 Zn54 O81", "side_Å": 12.46, "film's_density_g/cm³": 6.03}, "site": "cell 6, site 133 (In2Zn), an O that was chosen at random, apart from its cell's others", "charges": [{"charge": "+2", "start": {"vacant_O_site_in_the_perfect_film": {"its_metals_(and_how_many_O_each_has)": "Zn at 1.97 Å (4 O), In at 2.11 Å (5 O), In at 2.13 Å (5 O)", "Bader_charge_e": -1.26, "electron's_potential_energy_over_the_mean_at_O_eV": 0.35}}, "search": "13 relaxations at neighbouring places, 29 NEBs and 30 saddles", "hops": [{"hop": "the vacancy moves", "saddles_on_the_way": 2, "film's_change": {"furthest_move": "O by 1.82 Å", "move_over_0.5_Å": "4 O and 3 Zn", "bonds_broken": "2 In–O and 3 Zn–O", "bonds_made": "3 Zn–O"}, "saddle": {"its_unstable_mode_moves_most": "O", "moving_O's_metals": "In at 1.96 Å (5 O), In at 2.01 Å (5 O)", "atoms_within_3.5_Å_of_the_moving_O_xyz": "O 0.00 0.00 0.00; In -1.49 -0.87 -0.93; In 1.02 1.73 -0.08; O 0.82 1.70 2.07; O -0.86 -2.82 0.30; Zn -0.96 1.03 2.72; O -0.50 3.10 -0.70; Zn 1.86 -0.06 2.64; O -2.77 1.01 -1.44; O 1.40 -1.85 2.34; Zn -0.41 -2.41 2.22; O 3.01 1.37 -0.59; O -1.28 -0.70 -3.11; O -1.26 -0.85 3.14", "imaginary_wavenumber_cm⁻¹": 85}, "end": {"metals_about_the_emptied_site": "In3Zn"}, "end_over_the_start_eV": {"r²SCAN": -0.02, "HSE06": -0.07, "DD-PBE0": -0.07, "HISS": -0.04, "HSE06, relaxed": -0.07}, "barrier_eV": {"r²SCAN": 0.42, "HSE06": 0.33, "DD-PBE0": 0.34, "HISS": 0.33, "HSE06, relaxed": 0.34}, "barrier's_range_across_methods": {"eV": 0.09, "percent_of_their_mean": 26}, "zero-point_change_eV": 0.0, "rates": {"100 °C": {"prefactor_THz": 18.0, "log10_of_the_rate_per_second": {"r²SCAN": 7.6, "HSE06": 8.7, "DD-PBE0": 8.7, "HISS": 8.8, "HSE06, relaxed": 8.6}, "range_in_decades": 1.2}, "250 °C": {"prefactor_THz": 20.0, "log10_of_the_rate_per_second": {"r²SCAN": 9.2, "HSE06": 10.1, "DD-PBE0": 10.0, "HISS": 10.1, "HSE06, relaxed": 10.0}, "range_in_decades": 0.9}, "400 °C": {"prefactor_THz": 20.0, "log10_of_the_rate_per_second": {"r²SCAN": 10.1, "HSE06": 10.8, "DD-PBE0": 10.8, "HISS": 10.8, "HSE06, relaxed": 10.7}, "range_in_decades": 0.7}}}, {"hop": "the vacancy moves", "saddles_on_the_way": 2, "film's_change": {"furthest_move": "O by 2.28 Å", "move_over_0.5_Å": "4 O and 5 Zn", "bonds_broken": "1 In–O and 4 Zn–O", "bonds_made": "5 Zn–O"}, "saddle": {"its_unstable_mode_moves_most": "O", "moving_O's_metals": "Zn at 1.89 Å (4 O), In at 2.00 Å (5 O), Zn at 2.06 Å (4 O)", "atoms_within_3.5_Å_of_the_moving_O_xyz": "O 0.00 0.00 0.00; Zn 1.44 -1.06 0.61; In -1.20 1.17 1.08; Zn 0.90 0.90 -1.62; O 2.01 -0.70 -1.51; O -0.86 0.95 -2.34; Zn -1.33 -0.89 -2.22; O 0.09 3.13 0.56; O 1.81 -0.78 2.58; O -3.05 0.10 1.46; O 1.68 -2.97 0.54", "imaginary_wavenumber_cm⁻¹": 70}, "end": {"metals_about_the_emptied_site": "InZn3"}, "end_over_the_start_eV": {"r²SCAN": -0.13, "HSE06": -0.13, "DD-PBE0": -0.12, "HISS": 0.02, "HSE06, relaxed": -0.12}, "barrier_eV": {"r²SCAN": 0.53, "HSE06": 0.48, "DD-PBE0": 0.49, "HISS": 0.45, "HSE06, relaxed": 0.5}, "barrier's_range_across_methods": {"eV": 0.09, "percent_of_their_mean": 18}, "zero-point_change_eV": 0.01, "rates": {"100 °C": {"prefactor_THz": 3.7, "log10_of_the_rate_per_second": {"r²SCAN": 5.4, "HSE06": 6.0, "DD-PBE0": 6.0, "HISS": 6.6, "HSE06, relaxed": 5.8}, "range_in_decades": 1.2}, "250 °C": {"prefactor_THz": 4.2, "log10_of_the_rate_per_second": {"r²SCAN": 7.5, "HSE06": 8.0, "DD-PBE0": 7.9, "HISS": 8.3, "HSE06, relaxed": 7.8}, "range_in_decades": 0.8}, "400 °C": {"prefactor_THz": 4.5, "log10_of_the_rate_per_second": {"r²SCAN": 8.7, "HSE06": 9.0, "DD-PBE0": 9.0, "HISS": 9.3, "HSE06, relaxed": 8.9}, "range_in_decades": 0.6}}}, {"hop": "the vacancy moves", "saddles_on_the_way": 3, "film's_change": {"furthest_move": "O by 3.59 Å", "move_over_0.5_Å": "8 O, 3 Zn and 1 In", "bonds_broken": "5 In–O and 6 Zn–O", "bonds_made": "4 In–O and 5 Zn–O"}, "saddle": {"its_unstable_mode_moves_most": "O", "moving_O's_metals": "Zn at 1.93 Å (4 O), In at 2.05 Å (5 O)", "atoms_within_3.5_Å_of_the_moving_O_xyz": "O 0.00 0.00 0.00; Zn -0.13 1.02 -1.64; In -1.95 0.14 0.63; Zn -0.01 -1.63 -2.07; O -2.14 0.80 -1.69; O 1.02 -0.19 -2.76; In 0.00 2.65 1.45; O -1.68 -1.66 1.93; Zn 2.82 1.02 0.95; Zn 1.72 -1.32 2.38; O -1.91 1.91 1.77; O 2.99 -0.93 0.83; O 0.47 -0.16 3.20; Zn -0.55 -3.03 1.36; O 0.47 2.83 -1.80", "imaginary_wavenumber_cm⁻¹": 182}, "end": {"metals_about_the_emptied_site": "InZn3"}, "end_over_the_start_eV": {"r²SCAN": 0.06, "HSE06": 0.07, "DD-PBE0": 0.07, "HISS": 0.09, "HSE06, relaxed": 0.09}, "barrier_eV": {"r²SCAN": 0.84, "HSE06": 0.91, "DD-PBE0": 0.92, "HISS": 1.07, "HSE06, relaxed": 0.92}, "barrier's_range_across_methods": {"eV": 0.23, "percent_of_their_mean": 25}, "zero-point_change_eV": -0.02, "rates": {"100 °C": {"prefactor_THz": 20.0, "log10_of_the_rate_per_second": {"r²SCAN": 2.0, "HSE06": 1.0, "DD-PBE0": 0.9, "HISS": -1.1, "HSE06, relaxed": 0.8}, "range_in_decades": 3.1}, "250 °C": {"prefactor_THz": 19.0, "log10_of_the_rate_per_second": {"r²SCAN": 5.2, "HSE06": 4.5, "DD-PBE0": 4.5, "HISS": 3.0, "HSE06, relaxed": 4.4}, "range_in_decades": 2.2}, "400 °C": {"prefactor_THz": 19.0, "log10_of_the_rate_per_second": {"r²SCAN": 7.0, "HSE06": 6.5, "DD-PBE0": 6.4, "HISS": 5.3, "HSE06, relaxed": 6.3}, "range_in_decades": 1.7}}}]}, {"charge": "0", "start": {"vacant_O_site_in_the_perfect_film": {"its_metals_(and_how_many_O_each_has)": "Zn at 1.97 Å (4 O), In at 2.11 Å (5 O), In at 2.13 Å (5 O)", "Bader_charge_e": -1.26, "electron's_potential_energy_over_the_mean_at_O_eV": 0.35}, "trapped_electrons": {"of_the_highest_filled_level": "In with 4 O has 16% (and gains 0.53 e), In with 4 O has 12% (and gains 0.39 e)", "closest_of_those_metals": "In–In at 2.93 Å, against 3.14 in the perfect film"}}, "search": "14 relaxations at neighbouring places, 16 NEBs and 10 saddles", "ionising": "It can give electrons to the conduction band. In r²SCAN the lowest such way found has its top 0.00 eV over the start. That is only an upper bound, and has no rate, since the band lies well over its true edge at this k-point.", "hops": "None with a converged saddle and its electrons trapped all the way was found within about 3.5 eV, which doesn't show that there is none."}], "note_on_the_runs": "A run of rough relaxations has up to four, with the time of all and the steps of the longest.", "run_times": ["rough r²SCAN relaxations of a search, in our DFT code, 8 runs (152 atoms): 79 to 367 s each on 8 vCPUs (AMD EPYC).", "rough r²SCAN bands, with their saddles and descents, in our DFT code, 45 runs (152 atoms): 88 to 1,693 s each on 8 vCPUs (AMD EPYC, Intel Xeon).", "r²SCAN saddle search and single point, in our DFT code, 3 runs (152 atoms): 271 to 283 s each on 8 vCPUs (AMD EPYC).", "single points in HSE06, DD-PBE0, HISS, with the search for lower states, in our DFT code, 6 runs (152 atoms): 32 to 80 s each on one H200.", "HSE06 saddle search and single point, in our DFT code, 3 runs (152 atoms): 21 to 23 s each on one H200.", "r²SCAN relaxation and single point, in our DFT code, 4 runs (152 atoms): 178 to 285 s each on 8 vCPUs (AMD EPYC, Intel Xeon).", "HSE06 relaxation and single point, in our DFT code, 3 runs (152 atoms): 17 to 18 s each on one H200.", "the whole cell's rough r²SCAN force constants, by finite differences, in our DFT code, 4 runs (152 atoms): 121 to 129 s each on one H200.", "the whole cell's rough r²SCAN force constants, by finite differences, in our DFT code (152 atoms): 142 s on one H100.", "single points in r²SCAN, HSE06, DD-PBE0, HISS, with the search for lower states, in our DFT code, 2 runs (152 atoms): 47 to 95 s each on one H100."]}